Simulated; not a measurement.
{"material": "amorphous Si₈₁Y₁₉ oxynitride with 34% N", "family": "silicate, aluminate and oxynitride glasses", "design": {"Al": 0, "Mg": 0, "Sr": 0, "La": 0, "Y": 19, "Sc": 0, "Ta": 0, "Ti": 0, "nitrogen": 34}, "nominal_atomic_percent": {"Si": 30.82, "Y": 7.23, "O": 40.89, "N": 21.06}, "method": "One small cell of this glass, which a learned potential quenched from the melt. r²SCAN in the DFT code relaxed the atoms without spin, in a cell whose volume the potential had set, and HSE06 was run on the result. A gap lies between a cell's highest filled and lowest empty levels at Γ, so tail and defect states count. The formation energy is from the elements' crystals and O₂ and N₂ molecules, with no correction. The quench is many orders of magnitude faster than any real melt's, and the glass has no hydrogen or pores, so a deposited film may be denser or lighter. This composition may crystallise, unmix or lose nitrogen when it is really melted.", "check_against_measurements": "None of these values has been checked against measurements.", "atoms_in_the_cell": {"N": 16, "O": 33, "Si": 24, "Y": 6}, "shows_crystalline_order": false, "formation_energy_ev_per_atom": -2.396, "r2scan_gap_ev": 3.628, "hse06_gap_ev": 4.584, "relaxation": {"converged": true, "steps": 6, "energy_change_ev": -0.097, "largest_force_left_ev_per_angstrom": 0.035}, "structure_from_the_learned_potential": {"cubic_cell_side_angstrom": 10.082, "positions_angstrom": {"N": [[5.978, 8.782, 1.314], [5.521, 2.439, 5.6], [3.264, 2.262, 2.778], [1.295, 2.664, 4.869], [1.998, 1.12, 8.472], [5.621, 6.9, 3.463], [1.903, 4.264, 2.374], [9.071, 5.289, 2.019], [4.668, 4.139, 1.36], [2.262, 3.801, 7.253], [6.417, 6.037, 0.768], [7.389, 2.43, 7.627], [0.711, 8.726, 9.015], [5.613, 0.989, 2.958], [0.9, 9.846, 4.998], [8.387, 4.659, 9.407]], "O": [[8.501, 8.197, 7.53], [6.358, 7.803, 5.991], [7.976, 0.597, 1.797], [3.603, 0.147, 4.524], [0.963, 5.548, 0.195], [5.925, 0.923, 0.003], [0.086, 9.031, 2.128], [1.329, 6.783, 2.454], [4.303, 5.545, 8.814], [3.071, 9.329, 6.843], [0.477, 3.343, 9.075], [4.635, 1.264, 7.741], [0.014, 1.444, 2.948], [7.065, 3.194, 3.371], [8.255, 6.781, 4.492], [0.056, 0.886, 0.308], [7.313, 9.016, 3.731], [6.82, 0.126, 6.658], [0.565, 5.166, 5.098], [3.88, 9.403, 9.4], [9.555, 0.88, 7.801], [9.599, 3.5, 6.714], [3.94, 6.996, 1.399], [6.002, 3.791, 9.29], [8.76, 7.223, 10.036], [3.187, 9.714, 1.988], [2.426, 7.775, 4.753], [0.053, 6.164, 8.031], [3.385, 4.39, 4.672], [6.172, 8.664, 8.625], [2.828, 2.991, 10.015], [8.932, 1.561, 5.313], [6.692, 4.938, 6.988]], "Si": [[2.424, 3.346, 3.8], [10.081, 4.893, 9.085], [6.053, 1.536, 6.932], [3.391, 0.24, 8.081], [6.724, 9.813, 2.439], [6.033, 2.214, 4.097], [0.526, 0.313, 8.901], [1.968, 2.842, 8.636], [5.547, 7.17, 1.769], [1.02, 3.905, 6.068], [9.639, 0.416, 1.771], [7.249, 4.066, 8.211], [9.571, 7.619, 8.64], [0.32, 1.269, 4.556], [6.813, 7.58, 4.432], [3.82, 0.675, 3.003], [5.144, 5.055, 10.08], [5.504, 9.48, 9.876], [8.122, 5.845, 0.61], [3.174, 3.412, 1.445], [0.693, 5.389, 1.807], [8.869, 2.01, 6.905], [6.979, 8.683, 7.221], [2.487, 9.323, 5.311]], "Y": [[8.601, 4.675, 4.272], [4.427, 4.477, 6.819], [0.172, 7.872, 4.042], [3.367, 6.261, 3.47], [2.117, 8.302, 0.802], [6.506, 2.611, 1.086]]}}, "structure_relaxed_by_dft": {"cubic_cell_side_angstrom": 10.082, "positions_angstrom": {"N": [[5.974, 8.765, 1.303], [5.559, 2.445, 5.586], [3.222, 2.24, 2.784], [1.275, 2.678, 4.862], [1.995, 1.126, 8.468], [5.626, 6.897, 3.464], [1.935, 4.29, 2.384], [9.084, 5.309, 2.035], [4.692, 4.074, 1.374], [2.254, 3.806, 7.256], [6.404, 6.024, 0.766], [7.387, 2.438, 7.634], [0.691, 8.725, 9.026], [5.623, 0.99, 2.946], [0.926, 9.855, 4.985], [8.373, 4.641, 9.429]], "O": [[8.5, 8.196, 7.513], [6.341, 7.821, 5.988], [7.984, 0.569, 1.775], [3.634, 0.129, 4.517], [0.938, 5.528, 0.192], [5.94, 0.919, 10.063], [0.108, 9.025, 2.121], [1.346, 6.795, 2.43], [4.266, 5.535, 8.854], [3.083, 9.334, 6.84], [0.444, 3.331, 9.05], [4.641, 1.278, 7.735], [10.066, 1.439, 2.953], [7.092, 3.191, 3.332], [8.258, 6.799, 4.524], [0.068, 0.893, 0.317], [7.32, 9.008, 3.714], [6.825, 0.124, 6.655], [0.559, 5.196, 5.114], [3.897, 9.41, 9.384], [9.549, 0.879, 7.804], [9.589, 3.51, 6.697], [3.953, 6.958, 1.398], [5.987, 3.784, 9.297], [8.745, 7.211, 10.037], [3.202, 9.734, 1.961], [2.434, 7.778, 4.767], [0.021, 6.152, 8.041], [3.38, 4.391, 4.688], [6.193, 8.642, 8.631], [2.788, 3.036, 10.013], [8.935, 1.545, 5.327], [6.631, 4.958, 7.039]], "Si": [[2.42, 3.345, 3.812], [10.061, 4.88, 9.084], [6.056, 1.535, 6.924], [3.399, 0.251, 8.072], [6.725, 9.807, 2.422], [6.077, 2.213, 4.082], [0.523, 0.312, 8.902], [1.949, 2.854, 8.637], [5.55, 7.156, 1.771], [1.017, 3.916, 6.068], [9.646, 0.409, 1.772], [7.227, 4.068, 8.227], [9.556, 7.618, 8.645], [0.315, 1.274, 4.556], [6.812, 7.585, 4.435], [3.831, 0.671, 3.002], [5.133, 5.026, 0.02], [5.518, 9.475, 9.863], [8.105, 5.841, 0.618], [3.177, 3.388, 1.451], [0.712, 5.39, 1.804], [8.869, 2.019, 6.909], [6.979, 8.684, 7.221], [2.506, 9.33, 5.307]], "Y": [[8.614, 4.699, 4.25], [4.404, 4.558, 6.859], [0.193, 7.893, 4.048], [3.352, 6.246, 3.465], [2.139, 8.305, 0.805], [6.548, 2.598, 1.059]]}}, "run_times": ["a learned potential's quench at 7 K/ps in LAMMPS, 4 melts to a run, 4 runs (397 to 402 atoms): 3,267 to 5,475 s each on 4 vCPUs (AMD EPYC, Intel Xeon).", "a learned potential's quench of 6 small cells in LAMMPS (84 atoms): 201 s on 4 vCPUs (AMD EPYC).", "r²SCAN relaxation, 6 runs (76 to 84 atoms): 16 to 48 s each on 16 vCPUs (AMD EPYC).", "r²SCAN single point, 6 runs (76 to 84 atoms): 6 to 17 s each on 16 vCPUs (AMD EPYC, Intel Xeon).", "HSE06 single point, 6 runs (76 to 84 atoms): 13 to 42 s each on 16 vCPUs (AMD EPYC, Intel Xeon)."]}